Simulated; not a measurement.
{"formula": "TiPd3Au4", "space_group": "Immm", "property": "Bader charges", "method": {"name": "r²SCAN, with Bader's analysis of the density", "program": "our DFT code", "known_error": "In our tests on over 100 crystals, our DFT code's and VASP's mean charges of an element differed by 0.01 e in the median, and by about 0.3 e at most, in perchlorates, where our DFT code's match a calculation with all the electrons."}, "notes": ["Sites are numbered by element in the order of the structure's list, and are given only where an element's atoms differ by 0.05 e or more.", "A Bader charge is not an oxidation state: in a salt it's usually smaller, and in an alloy it also counts how the atoms share the space.", "Our own script averages the atoms' charges, and gives any maximum of the density on a bond between two like atoms of a non-metal or metalloid to those atoms.", "Electrons between the atoms, as in an electride, count as an atom's unless the density has a maximum there.", "The values leave out spin–orbit coupling."], "values": {"mean_charges_e": {"Ti": 1.63, "Pd": -0.24, "Au": -0.23}, "charges_of_unlike_sites_e": {"Pd1": -0.33, "Pd2": -0.2, "Au1": -0.09, "Au2": -0.36}, "mean_basin_volumes_Å3": {"Ti": 9.6, "Pd": 16.0, "Au": 18.0}}, "structure": {"cell": {"a": 3.888, "b": 4.054, "c": 16.431}, "sites": [["Ti", "2a", 0, 0, 0], ["Pd", "2c", 0.5, 0.5, 0], ["Pd", "4j", 0.5, 0, 0.1157], ["Au", "4i", 0, 0, 0.2541], ["Au", "4j", 0.5, 0, 0.3812]], "relaxed_in": "r²SCAN", "starting_structure": "a guess, made by putting other elements into another crystal's structure, and relaxing or resizing it with learned potentials"}, "ground_state": {"method": "r²SCAN", "program": "our DFT code", "energy_above_hull_meV_per_atom": 0, "magnetic_order": "none"}, "run_times": {"this_property": ["Our DFT code, r²SCAN single point with Bader charges (8 atoms, 675 k-points): 21 s on 4 vCPUs (AMD EPYC)."]}}